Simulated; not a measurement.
{"formula": "La6NiIr3", "space_group": "P2_1/m", "property": "plasma frequency and Fermi velocity", "method": {"name": "r²SCAN", "program": "The DFT code and BoltzTraP2 26.3.1", "known_error": "In our tests on 28 metals, its plasma frequencies missed the measured ones by 13% in the median and were mostly too high, most of all in the magnets Fe and FeSn, at 1.7 and 2.6 times the measured."}, "notes": ["BoltzTraP2 interpolated the bands from 5660 irreducible k-points. The sums over the Fermi surface are at 300 K, without spin–orbit coupling. The plasma frequency is Drude's, unscreened. All electrons are taken to have one mean free path λ, which isn't calculated. Correlations that make electrons heavier are left out."], "structure": {"cell": {"a": 12.123, "b": 4.204, "c": 12.14, "beta": 110.58}, "sites": [["La", "2e", 0.0566, 0.25, 0.4022], ["La", "2e", 0.1002, 0.25, 0.9406], ["La", "2e", 0.3983, 0.25, 0.5541], ["La", "2e", 0.5693, 0.25, 0.9037], ["La", "2e", 0.7264, 0.25, 0.2413], ["La", "2e", 0.7624, 0.25, 0.7295], ["Ir", "2e", 0.0643, 0.25, 0.1703], ["Ir", "2e", 0.3385, 0.25, 0.9216], ["Ir", "2e", 0.7877, 0.25, 0.4944], ["Ni", "2e", 0.4466, 0.25, 0.3143]], "relaxed_in": "r²SCAN", "starting_structure": "a guess, made by putting other elements into a known structure and scaling its cell"}, "values": {"plasma_frequency_eV": 1.96, "rms_fermi_velocity_1e5_m_per_s": 2.54, "resistivity_times_mean_free_path_1e-16_ohm_m2": 35.1, "lowest_plasma_frequency_eV": 1.83, "highest_plasma_frequency_eV": 2.06, "resistivity_times_mean_free_path_along_best_axis_1e-16_ohm_m2": 33.0, "resistivity_times_mean_free_path_along_worst_axis_1e-16_ohm_m2": 39.4}, "ground_state": {"method": "r²SCAN", "program": "dft", "energy_above_hull_meV_per_atom": 41, "magnetic_order": "none"}, "notes_on_the_results": {"notes": ["The plasma frequency is 2.06 eV at 18° from the normal to the ab plane, 1.97 along b and 1.83 at 18° from a, with a root mean square of 1.96. On their own k-mesh, these sums have 0.66 states per eV and atom at the Fermi level.", "The resistivity times λ is 33.0 × 10⁻¹⁶ Ω m² at 13° from the normal to the ab plane, 33.5 along b and 39.4 at 13° from a, with a harmonic mean of 35.1."]}, "run_times": {"this_property": ["r²SCAN single point with band energies, 22 runs (20 atoms, 84 k-points): from 38 s (bands at 270 k-points) to 3.4 min (bands at 629 k-points) on 16 vCPUs, summing to 40 min.", "BoltzTraP2, band interpolation and Boltzmann transport, 5 runs (20 atoms, 9 bands): from 3 s (44 irreducible k-points) to 19 s (1,992 irreducible k-points) on 4 vCPUs (AMD EPYC), summing to 34 s.", "BoltzTraP2, band interpolation and Boltzmann transport (20 atoms, 9 bands, 5,660 irreducible k-points): 83 s on 32 vCPUs (AMD EPYC).", "Together these used 12 vCPU-hours."]}}